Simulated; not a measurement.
{"property": "local vibrational modes of a defect", "host": "silicon", "formula": "Si", "defect": "C on a site of Si paired with N on a site of Si", "symbol": "C_Si–N_Si", "charge": "-1", "space_group_of_the_host": "Fd-3m", "series": ["Local modes of C on a site of Si paired with another defect, in silicon", "Local modes of C_Si–N_Si in silicon, by charge", "Local modes of C_Si–N_Si(-1) across hosts"], "method": "Every value is calculated by DFT, and not measured, in the plane-wave PAW program VASP 6.6.1, and is in the meta-GGA r²SCAN unless it's under another method's name. The cell has 216 sites, on the lattice of r²SCAN in our DFT code, with one mean-value k-point, a cutoff of 500 eV and the PAW files C_GW_new, N_GW_new and Si. Its charge has a uniform background, and its forces no correction for that. Each run began with a rough one in PBEsol, from neutral atoms, whose mismatch in charge can set off a BRMIX warning there. The form and spin that it starts from were the lowest at this charge in HSE06, in a search of many sites, shapes and spins in our DFT code, on an earlier build, in which this charge is stable for some Fermi levels. That leaves out states whose carrier spreads into the host's bands. Such a search misses a lower form in about 4% of cases. r²SCAN relaxed that start, and moved each light atom (C#1 and N#2) by ±0.02 Å along three axes. The other force constants began as the perfect supercell's in r²SCAN, with guessed springs for new bonds. Those that a local mode needs were then calculated, by further moves along it, until at least 95% of it lay along calculated moves. That analysis is by our own code. To compare methods, r²SCAN, the screened hybrid HSE06 and the GGAs PBEsol and RPBE were each set to relax the defect in a cell of 64 sites with one k-point, and to move it there along the highest of those modes, up to three (only the highest of a degenerate set), allowing for a small change in their shape. All keep that one lattice. Each method's own would change its values. There is no dispersion term, spin–orbit coupling, temperature or zero-point expansion of the lattice.", "lab_check": "For modes of heavier atoms, r²SCAN passed a check against 45 measured lines in semiconductors, with none in an oxide. It found no mode for one. Its harmonic values of the rest were 2.0% off on average and 9% at worst, and its changes between defects in one host were 8% off, with the right sign in 269 of the 270 that were over 3%. HSE06 was about 2% off, and PBEsol and RPBE 3 to 4% too low. Over both H and heavier atoms, 45 isotope shifts were 4.6% off. Most of the measured lines were read in abstracts, reviews and tables, and no mode in a gap of the host's bands was among them.", "known_error": "In four defects in silicon, a 2×2×2 k-mesh changed the local modes in this cell by at most 1.3%. But it changed the two of H beside Pt by 6% and 25%, and H beside Ag didn't converge on it, so a defect with a deep level and a soft bond can be much further off. Harder PAW files at 950 eV changed 115 defects' modes by 0.5% on average and 7% at most. Moving every atom changed three defects' by at most 0.2%. A mode near a band's edge can count as local in one cell and not in another, and one can be missed if it's weakly localised, above all in a gap, or if it lies mostly on a displaced neighbour. Under 1,000 cm⁻¹ HSE06's values, which come from its forces, are now and then rough. ", "definitions": "A local mode here lies outside the perfect crystal's phonon bands (over 1% above their top, or in a gap and 2.5% clear of them), and has at least 30% of its kinetic energy on the light atoms and their neighbours. The defect's other atoms may have modes of their own, which are given apart, and only where they were calculated and lie over 2% above the bands. The point group is that of the atoms within about 3 Å of the defect, to 0.05 Å. Modes that it makes degenerate are given as one, at their mean, since the cell's shape and its k-points can split them, and can lower the point group too. Wavenumbers are harmonic unless they're called anharmonic, and are for each element's commonest isotope. Whether a mode shows in infrared absorption or Raman scattering isn't calculated. A light atom's force constants and own wavenumbers are with every other atom held, along its three principal axes, and aren't lines of a spectrum. Its quartiles are those of the wavenumbers among which its kinetic energy along that axis is shared once all atoms move. Inside the host's bands these are rough, since they rest mostly on the perfect crystal's force constants, and are no sharp lines. A small v is a vacancy.", "structure_in_r²SCAN": {"shape": "One C lies 0.53 Å from a 4-fold site of Si, with 3 Si at 1.86 to 1.87 Å. One N lies 0.62 Å from a 4-fold site of Si, with 3 Si at 1.83 Å. Those two atoms are 3.51 Å apart.", "point_group": "C3v", "atoms_Å": {"C#1": "0.000 0.000 0.000", "N#2": "2.025 -2.034 -2.027", "Si#3": "2.895 -2.902 -0.672", "Si#4": "0.671 -2.902 -2.897", "Si#5": "2.894 -0.674 -2.896", "Si#6": "1.340 0.912 0.918", "Si#7": "-0.919 0.912 -1.339", "Si#8": "-0.919 -1.343 0.917"}, "largest_force_left_eV/Å": 0.008}, "electrons_in_r²SCAN": {"net_spin_μB": 0, "least_gap_within_one_spin_at_the_k_point_eV": 0.77, "energies_of_other_net_spins_above_it_unrelaxed_with_64_sites_and_one_k_point_eV": {"2 μB": 0.81}}, "top_of_the_host's_phonon_bands_in_r²SCAN": "519 cm⁻¹, from the force constants of a perfect cell of 216 sites.", "local_modes": [{"r²SCAN_wavenumber_cm⁻¹": 785, "degeneracy": 2, "split_in_this_cell_into_cm⁻¹": [790, 780], "lies": "51% above the host's phonon bands", "shares_of_its_kinetic_energy": {"C#1": 0.81, "Si#6": 0.07, "Si#7": 0.06, "Si#8": 0.06}, "isotopes_in_r²SCAN": [{"change": "¹³C in place of ¹²C at C#1", "wavenumber_cm⁻¹": 761, "shift_cm⁻¹": -24.7}], "by_method_with_64_sites_and_one_k_point_cm⁻¹": {"r²SCAN": 784, "HSE06": 798, "PBEsol": 785, "RPBE": 777}, "methods'_range_as_%_of_their_mean": 2.7}, {"r²SCAN_wavenumber_cm⁻¹": 683, "degeneracy": 2, "split_in_this_cell_into_cm⁻¹": [686, 681], "lies": "32% above the host's phonon bands", "shares_of_its_kinetic_energy": {"N#2": 0.79, "Si#3": 0.07, "Si#4": 0.07, "Si#5": 0.07}, "isotopes_in_r²SCAN": [{"change": "¹⁵N in place of ¹⁴N at N#2", "wavenumber_cm⁻¹": 665, "shift_cm⁻¹": -18.0}], "by_method_with_64_sites_and_one_k_point_cm⁻¹": {"r²SCAN": 672, "HSE06": 691, "PBEsol": 672, "RPBE": 655}, "methods'_range_as_%_of_their_mean": 5.3}], "light_atoms_in_r²SCAN": [{"atom": "C#1", "neighbours_Å": {"Si#7": 1.863, "Si#6": 1.863, "Si#8": 1.867}, "principal_axes": [{"axis": "0.71 0.01 0.70", "force_constant_eV/Å²": 22.8, "own_wavenumber_cm⁻¹": 719, "quartiles_cm⁻¹": [790, 790, 790]}, {"axis": "-0.40 -0.82 0.42", "force_constant_eV/Å²": 22.3, "own_wavenumber_cm⁻¹": 710, "quartiles_cm⁻¹": [780, 780, 780]}, {"axis": "-0.58 0.58 0.58", "force_constant_eV/Å²": 4.89, "own_wavenumber_cm⁻¹": 333, "quartiles_cm⁻¹": [260, 300, 400]}]}, {"atom": "N#2", "neighbours_Å": {"Si#4": 1.829, "Si#3": 1.829, "Si#5": 1.832}, "principal_axes": [{"axis": "0.71 0.01 0.70", "force_constant_eV/Å²": 19.9, "own_wavenumber_cm⁻¹": 622, "quartiles_cm⁻¹": [690, 690, 690]}, {"axis": "-0.40 -0.82 0.42", "force_constant_eV/Å²": 19.6, "own_wavenumber_cm⁻¹": 617, "quartiles_cm⁻¹": [680, 680, 680]}, {"axis": "-0.58 0.58 0.58", "force_constant_eV/Å²": 5.82, "own_wavenumber_cm⁻¹": 336, "quartiles_cm⁻¹": [260, 330, 400]}]}], "bonds_by_method_with_64_sites_and_one_k_point_Å": {"mean from C#1 to Si#7, Si#6 and Si#8": {"r²SCAN": 1.875, "HSE06": 1.871, "PBEsol": 1.876, "RPBE": 1.881}, "mean from N#2 to Si#4, Si#3 and Si#5": {"r²SCAN": 1.841, "HSE06": 1.836, "PBEsol": 1.84, "RPBE": 1.851}}, "host_crystal": {"primitive_cell_Å": ["0.0000 2.7221 -2.7221", "-2.7221 -2.7221 0.0000", "0.0000 2.7221 2.7221"], "supercell_matrices": {"216 sites": [[-3, -6, -3], [-3, 0, 3], [-3, 0, -3]], "64 sites": [[-2, -4, -2], [-2, 0, 2], [-2, 0, -2]]}}, "run_times": ["r²SCAN relaxation, force constants and local modes, in VASP, in the main cell (216 atoms): 7,588 s on 32 vCPUs (AMD EPYC).", "r²SCAN relaxation and displacements, in VASP, in the small cell (64 atoms): 275 s on 16 vCPUs (AMD EPYC).", "HSE06 relaxation and displacements, in VASP, in the small cell (64 atoms): 543 s on 16 vCPUs (AMD EPYC).", "PBEsol relaxation and displacements, in VASP, in the small cell (64 atoms): 114 s on 16 vCPUs (AMD EPYC).", "RPBE relaxation and displacements, in VASP, in the small cell (64 atoms): 135 s on 16 vCPUs (AMD EPYC).", "r²SCAN single point at another spin, in VASP, in the small cell (64 atoms): 69 s on 16 vCPUs (AMD EPYC)."]}